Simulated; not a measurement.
{"material": "Fm-3m ThN(100) on Fm-3m BaF₂(111)", "family": "metals on semiconductors and insulators", "design": {"substrate": "BaF2", "film": "ThN", "fit": 1}, "method": "One abrupt interface between two stoichiometric slabs in vacuum, at 0 K, with the film strained to the substrate. Indices are on the axes of each space group's standard setting. Each crystal was relaxed beforehand in r²SCAN+rVV10 in VASP. The learned potential PET-MAD ranked its faces and endings, and with D3 chose the arrangement, and but for magnetic metals and some other magnets set the film's thinning and inner displacements and each slab's far face, which DFT holds as they are. r²SCAN+rVV10 in our DFT code (PAW, 480 eV, dipole correction) relaxed up to 6 Å on each side of the interface, and the same atoms of each slab alone, for up to three pairs of endings. The values are those of the pair with the highest work of separation less the cost of its two cuts, which is the potential's less what the bare slabs gain in DFT. Band edges are those of the unstrained bulk crystals in HSE06, plus any spin–orbit shift from r²SCAN in VASP, lined up by the atoms' potentials in each slab's middle, and followed to the interface along any field there.", "check_against_measurements": {"summary": "The barriers were compared with published measurements on 249 pairs, whatever face was measured and with a pair's two barriers related by its measured gap, and were 0.45 eV off for electrons and 0.53 for holes (root mean square), with the largest misses on wide gaps. Their differences between two substrates under one metal beat predicting none, though for electrons only narrowly without the gaps of over 5 eV, but those between two metals on one substrate didn't: they were 0.44 eV off against 0.38, though 70% of those measured at 0.2 eV or more had the right sign. The works were compared with those of 62 pairs, mostly from liquid drops on ceramics or glass and then raised by 28% (the median by which the solid metals' calculated surface energies exceed their liquids' measured surface tensions), and were 0.76 J/m² too high on average, most of all on nitrides, SiC and diamond, and their differences were worse than predicting none (1.04 against 0.54 J/m²). The dipole is unchecked. Where two metals' barriers were calculated to differ by 0.65 eV or more, the measured difference was typically a third of that, so a ranking of metals is the calculation's, and may not hold in real contacts. The 25 electron barriers that were calculated at 0.6 eV or less, with 1.5 eV or more for holes, were 0.5 eV too low on average. About a fifth of the library was added after this comparison: most of its magnets, ordered alloys and semimetals, every crystal of over 24 atoms, and those with Pr, Nd or a noble gas. Eleven electron barriers with those metals, seven of them Cr's, were then 0.77 eV off, or 0.43 without Cr on BN, which was 2.2 eV too low. Three more were stopped unfinished.", "properties": {"electron barrier": {"bar": "missed, with an error in a change of substrate of 0.63 eV, against a bar of 0.40 and 1.31 for predicting no change", "least_change_taken_as_resolved": "0.65 eV"}, "hole barrier": {"bar": "missed, with an error in a change of substrate of 0.80 eV, against a bar of 0.40 and 1.71 for predicting no change", "least_change_taken_as_resolved": "0.8 eV"}}, "failed": {"a barrier's change between two metals on one substrate": "an error of 0.44 eV, against a bar of 0.40 and 0.38 for predicting no change", "work of separation": "an error in a change of 1.04 J/m², against a bar of 0.45 and 0.54 for predicting no change"}}, "known_limit": "Against measurements of liquid metals on crystals with a gap, this method's works of separation did worse than predicting no change. They are those of ideal, clean faces, and can be many times the measured ones, above all on diamond, SiC and nitrides. Our DFT code often warns that a k-mesh, which is shifted off Γ, lacks the crystal's symmetry. For 107 bulk crystals with that warning, the HSE06 gaps were within 0.1 eV of VASP's. Its effect on the slabs is untested.", "warnings": ["Nothing tests how far the two crystals would react in time, or whether this interface could be grown. Other faces, endings or oxygen contents can give very different values."], "substrate": {"formula": "BaF2", "space_group": "Fm-3m", "lattice_lengths_A": [6.155, 6.155, 6.155], "face": "(111)", "cells_in_the_ending": 1, "outer_planes_before_relaxing": "F, Ba at 0.9 Å, F at 1.8 Å", "on_the_relaxed_bare_face": "each element's outermost atom lies at a depth of 0.0 Å for F and 0.8 Å for Ba", "hse06_gap_eV": 8.84, "r2scan_rvv10_gap_without_spin_orbit_coupling_eV": 7.31, "spin_orbit_coupling_included": true, "bare_ionisation_energy_eV": 8.96, "bare_electron_affinity_eV": 0.12}, "film": {"formula": "ThN", "space_group": "Fm-3m", "lattice_lengths_A": [5.16, 5.16, 5.16], "face": "(100)", "cells_in_the_ending": 1, "outer_planes_before_relaxing": "ThN, ThN at 2.6 Å", "on_the_relaxed_bare_face": "each element's outermost atom lies at a depth of 0.0 Å for N and 0.0 Å for Th", "note": "The lattice lengths are the unstrained crystal's, and the bare levels the strained film's.", "bare_work_function_eV": 2.37}, "fit": "6 cells of ThN(100) on 5 of BaF₂(111), with [01-1] along [1-21], in 82.0 Å² and 150 atoms; the film is strained by +3.3% and −0.6% in the plane and −0.7% along its normal", "values": {"electron_barrier_eV": 1.2, "hole_barrier_eV": 7.64, "work_of_separation_J_per_m2": 0.86, "shortest_distance_across_A": 2.51, "interface_dipole_eV": 1.05}, "standard_errors": {}, "definitions": {"electron_barrier_eV": "The substrate's conduction edge less the Fermi level.", "hole_barrier_eV": "The Fermi level less the substrate's valence edge.", "work_of_separation_J_per_m2": "The energy to part the interface into two relaxed slabs, with the film still strained.", "shortest_distance_across_A": "The shortest distance between an atom of the substrate and one of the film.", "interface_dipole_eV": "How far joining raises the film's levels against the substrate's, from where a common vacuum level puts them."}, "search": ["the learned potential PET-MAD, with D3's dispersion, relaxed 32 placings, and has a work of separation of 1.11 J/m² for this one", "BaF₂ ends, before relaxing and in one cell of its face, in F, Ba at 0.9 Å, F at 1.8 Å", "ThN ends, before relaxing and in one cell of its face, in ThN, ThN at 2.6 Å"], "other_endings": [], "bonding": "shortest distance across 2.51 Å (Th–F, the film's atom first); contacts within 1.17 times their covalent radii and 0.7 Å of both atoms' shortest: Th–F 6.1 per nm² at 2.51–2.78 Å, N–Ba 2.4 per nm² at 3.14–3.18 Å, Th–Ba 1.2 per nm² at 3.78 Å", "structure": {"cell_A": [[0.0, 7.539, 0.0], [-10.881, -3.769, 0.0], [0.0, 0.0, 46.08]], "symbols": "F Ba F F Ba F F Ba F F Ba F F Ba F F Ba F F Ba F F Ba F F Ba F F Ba F F Ba F F Ba F F Ba F F Ba F F Ba F F Ba F F Ba F F Ba F F Ba F F Ba F F Ba F F Ba F F Ba F F Ba F F Ba F F Ba F F Ba F F Ba F F Ba F F Ba F Th N Th N Th N Th N Th N Th N Th N Th N Th N Th N Th N Th N Th N Th N Th N Th N Th N Th N Th N Th N Th N Th N Th N Th N Th N Th N Th N Th N Th N Th N", "substrate_atoms": 90, "positions_from_the_learned_potential_A": [[-8.7, -0.0, 7.02], [-6.53, 1.25, 7.84], [-8.71, 2.51, 8.75], [-6.53, 1.26, 10.49], [-8.71, 2.51, 11.4], [-8.7, -0.0, 12.3], [-8.7, 2.51, 14.07], [-8.7, -0.0, 14.96], [-6.53, 1.26, 15.85], [-8.7, -0.0, 17.63], [-6.53, 1.26, 18.52], [-8.7, 2.51, 19.4], [-6.53, 1.26, 21.18], [-8.7, 2.52, 21.98], [-8.71, -0.0, 22.98], [-8.69, 2.52, 24.76], [-8.78, -0.0, 25.52], [-6.91, 1.39, 26.76], [-4.35, -0.0, 7.02], [-2.18, 1.25, 7.84], [-4.35, 2.51, 8.75], [-2.18, 1.26, 10.49], [-4.36, 2.51, 11.4], [-4.35, -0.0, 12.3], [-4.35, 2.51, 14.07], [-4.35, -0.0, 14.96], [-2.18, 1.26, 15.85], [-4.35, -0.0, 17.63], [-2.18, 1.26, 18.52], [-4.35, 2.51, 19.4], [-2.18, 1.26, 21.18], [-4.35, 2.51, 21.98], [-4.35, 0.0, 23.03], [-4.36, 2.47, 24.84], [-4.33, -0.01, 25.56], [-1.9, 1.34, 26.72], [-6.53, 3.77, 7.02], [-4.36, 5.02, 7.84], [-6.53, -1.26, 8.75], [-4.35, 5.03, 10.49], [-6.53, -1.26, 11.4], [-6.53, 3.77, 12.3], [-6.53, -1.26, 14.07], [-6.53, 3.77, 14.96], [-4.35, 5.03, 15.85], [-6.53, 3.77, 17.63], [-4.35, 5.03, 18.52], [-6.53, -1.26, 19.4], [-4.35, 5.03, 21.18], [-6.53, -1.26, 21.99], [-6.51, 3.78, 23.03], [-6.51, -1.2, 24.82], [-6.5, 3.76, 25.6], [-4.35, 5.1, 26.6], [-10.88, 3.77, 7.02], [-8.71, -2.52, 7.84], [-0.0, 2.51, 8.75], [-8.7, -2.51, 10.49], [-0.0, 2.51, 11.4], [0.0, 0.0, 12.3], [-10.88, -1.26, 14.07], [0.0, 0.0, 14.96], [-8.7, -2.51, 15.85], [0.0, 0.0, 17.63], [-8.7, -2.51, 18.52], [-10.88, -1.26, 19.4], [-8.7, -2.51, 21.18], [-0.01, 2.51, 21.98], [-10.88, 3.77, 22.99], [-0.02, 2.51, 24.76], [-10.82, 3.77, 25.53], [-8.53, -2.42, 26.64], [-2.18, 3.77, 7.02], [-0.0, 5.02, 7.84], [-2.18, 6.28, 8.75], [-10.88, 1.26, 10.49], [-2.18, 6.28, 11.4], [-2.18, 3.77, 12.3], [-2.18, 6.28, 14.07], [-2.18, 3.77, 14.96], [-10.88, 1.26, 15.85], [-2.18, 3.77, 17.63], [0.0, 5.03, 18.52], [-2.18, 6.28, 19.4], [0.0, 5.03, 21.18], [-2.18, 6.27, 21.99], [-2.2, 3.77, 23.03], [-2.17, 6.32, 24.81], [-2.2, 3.74, 25.61], [-0.16, 5.11, 26.63], [-4.33, 5.25, 39.06], [-6.15, -0.4, 38.99], [-6.15, -0.4, 36.57], [-4.33, 5.25, 36.71], [-4.34, 5.25, 34.09], [-6.15, -0.4, 34.09], [-6.16, -0.41, 31.63], [-4.34, 5.26, 31.51], [-4.33, 5.25, 29.09], [-6.16, -0.47, 29.17], [-4.33, 1.48, 39.06], [-6.15, 3.37, 38.99], [-6.15, 3.37, 36.57], [-4.33, 1.48, 36.71], [-4.34, 1.48, 34.09], [-6.15, 3.37, 34.09], [-6.15, 3.38, 31.62], [-4.34, 1.48, 31.53], [-4.31, 1.5, 29.22], [-6.2, 3.51, 29.09], [-7.96, -2.29, 39.06], [-9.77, -0.4, 38.99], [-9.77, -0.4, 36.57], [-7.96, -2.28, 36.71], [-7.96, -2.28, 34.09], [-9.78, -0.4, 34.09], [-9.78, -0.4, 31.6], [-7.98, -2.28, 31.48], [-8.04, -2.27, 29.07], [-9.63, -0.28, 29.12], [-7.96, 1.48, 39.06], [-9.77, 3.37, 38.99], [-9.77, 3.37, 36.57], [-7.96, 1.48, 36.71], [-7.96, 1.48, 34.09], [-9.78, 3.37, 34.09], [-9.78, 3.38, 31.61], [-7.95, 1.49, 31.48], [-7.83, 1.49, 29.08], [-9.77, 3.33, 29.12], [-0.71, 1.48, 39.06], [-2.52, 3.37, 38.99], [-2.52, 3.37, 36.57], [-0.71, 1.48, 36.71], [-0.71, 1.48, 34.09], [-2.52, 3.37, 34.09], [-2.5, 3.37, 31.61], [-0.7, 1.48, 31.5], [-0.9, 1.46, 29.09], [-2.5, 3.47, 29.06], [-0.71, 5.25, 39.06], [-2.52, -0.4, 38.99], [-2.52, -0.4, 36.57], [-0.71, 5.25, 36.71], [-0.71, 5.25, 34.09], [-2.52, -0.4, 34.09], [-2.51, -0.41, 31.63], [-0.69, 5.25, 31.48], [-0.63, 5.24, 29.07], [-2.52, -0.47, 29.15]], "relaxed_positions_A": [[-8.7, -0.0, 7.02], [-6.53, 1.25, 7.84], [-8.71, 2.51, 8.75], [-6.53, 1.26, 10.49], [-8.71, 2.51, 11.4], [-8.7, 0.0, 12.3], [-8.7, 2.51, 14.07], [-8.7, 0.0, 14.96], [-6.53, 1.26, 15.85], [-8.7, 0.0, 17.63], [-6.53, 1.26, 18.52], [-8.7, 2.51, 19.4], [-6.53, 1.26, 21.18], [-8.7, 2.51, 22.08], [-8.72, -0.0, 22.98], [-8.7, 2.52, 24.73], [-8.81, 0.0, 25.64], [-6.71, 1.3, 26.54], [-4.35, -0.0, 7.02], [-2.18, 1.25, 7.84], [-4.35, 2.51, 8.75], [-2.18, 1.26, 10.49], [-4.36, 2.51, 11.4], [-4.35, 0.0, 12.3], [-4.35, 2.51, 14.07], [-4.35, 0.0, 14.96], [-2.18, 1.26, 15.85], [-4.35, 0.0, 17.63], [-2.18, 1.26, 18.52], [-4.35, 2.51, 19.4], [-2.18, 1.26, 21.18], [-4.35, 2.52, 22.07], [-4.36, 0.0, 23.0], [-4.36, 2.47, 24.77], [-4.37, 0.0, 25.63], [-2.06, 1.29, 26.53], [-6.53, 3.77, 7.02], [-4.36, 5.02, 7.84], [-6.53, -1.26, 8.75], [-4.35, 5.03, 10.49], [-6.53, -1.26, 11.4], [-6.53, 3.77, 12.3], [-6.53, -1.26, 14.07], [-6.53, 3.77, 14.96], [-4.35, 5.03, 15.85], [-6.53, 3.77, 17.63], [-4.35, 5.03, 18.52], [-6.53, -1.26, 19.4], [-4.35, 5.03, 21.18], [-6.54, -1.26, 22.09], [-6.52, 3.77, 22.99], [-6.53, -1.22, 24.75], [-6.49, 3.74, 25.68], [-4.35, 5.09, 26.45], [-10.88, 3.77, 7.02], [-8.71, -2.52, 7.84], [-0.0, 2.51, 8.75], [-8.7, -2.51, 10.49], [-0.0, 2.51, 11.4], [0.0, 0.0, 12.3], [-10.88, -1.26, 14.07], [0.0, 0.0, 14.96], [-8.7, -2.51, 15.85], [0.0, 0.0, 17.63], [-8.7, -2.51, 18.52], [-10.88, -1.26, 19.4], [-8.7, -2.51, 21.18], [-0.01, 2.51, 22.07], [-10.87, 3.77, 22.98], [-0.02, 2.51, 24.73], [-10.81, 3.77, 25.64], [-8.57, -2.45, 26.47], [-2.18, 3.77, 7.02], [-0.0, 5.02, 7.84], [-2.18, 6.28, 8.75], [-10.88, 1.26, 10.49], [-2.18, 6.28, 11.4], [-2.18, 3.77, 12.3], [-2.18, 6.28, 14.07], [-2.18, 3.77, 14.96], [-10.88, 1.26, 15.85], [-2.18, 3.77, 17.63], [0.0, 5.03, 18.52], [-2.18, 6.28, 19.4], [0.0, 5.03, 21.18], [-2.17, 6.28, 22.09], [-2.19, 3.76, 22.99], [-2.19, 6.32, 24.75], [-2.22, 3.73, 25.69], [-0.14, 5.09, 26.46], [-4.3, 5.26, 38.99], [-6.11, -0.39, 38.92], [-6.12, -0.4, 36.5], [-4.3, 5.26, 36.64], [-4.3, 5.26, 34.01], [-6.12, -0.39, 34.01], [-6.12, -0.39, 31.51], [-4.31, 5.29, 31.43], [-4.31, 5.25, 28.96], [-6.1, -0.46, 29.0], [-4.3, 1.49, 38.99], [-6.11, 3.38, 38.92], [-6.12, 3.37, 36.5], [-4.3, 1.49, 36.64], [-4.3, 1.49, 34.01], [-6.12, 3.38, 34.01], [-6.12, 3.38, 31.49], [-4.31, 1.47, 31.46], [-4.26, 1.53, 29.09], [-6.17, 3.49, 28.83], [-7.93, -2.28, 38.99], [-9.74, -0.39, 38.92], [-9.74, -0.4, 36.5], [-7.93, -2.28, 36.64], [-7.93, -2.28, 34.01], [-9.74, -0.39, 34.01], [-9.75, -0.39, 31.49], [-7.93, -2.26, 31.4], [-8.02, -2.28, 28.95], [-9.64, -0.33, 28.89], [-7.93, 1.49, 38.99], [-9.74, 3.38, 38.92], [-9.74, 3.37, 36.5], [-7.93, 1.49, 36.64], [-7.93, 1.49, 34.01], [-9.74, 3.38, 34.01], [-9.74, 3.38, 31.49], [-7.95, 1.48, 31.42], [-7.8, 1.5, 28.99], [-9.82, 3.39, 28.92], [-0.67, 1.49, 38.99], [-2.49, 3.38, 38.92], [-2.49, 3.37, 36.5], [-0.68, 1.49, 36.64], [-0.68, 1.49, 34.01], [-2.49, 3.38, 34.01], [-2.49, 3.39, 31.49], [-0.65, 1.48, 31.44], [-0.81, 1.5, 29.01], [-2.46, 3.47, 28.81], [-0.67, 5.26, 38.99], [-2.49, -0.39, 38.92], [-2.49, -0.4, 36.5], [-0.68, 5.26, 36.64], [-0.68, 5.26, 34.01], [-2.49, -0.39, 34.01], [-2.48, -0.4, 31.51], [-0.68, 5.28, 31.42], [-0.6, 5.26, 28.96], [-2.53, -0.42, 29.0]], "largest_force_eV_per_A": 0.053}, "run_times": ["structure search with the learned potential PET-MAD and D3 (150 atoms): 180 s on 16 vCPUs (AMD EPYC).", "r²SCAN+rVV10 potentials and edges of a bulk crystal in our DFT code (3 atoms): 10 s on 16 vCPUs (AMD EPYC).", "HSE06 band edges of a bulk crystal in our DFT code (3 atoms): 6 s on 16 vCPUs (AMD EPYC).", "r²SCAN+rVV10 relaxation of a slab in our DFT code, 3 runs (60 to 150 atoms): 566 to 3,991 s each on 16 vCPUs (Intel Xeon).", "r²SCAN+rVV10 single point of a slab in our DFT code (150 atoms): 912 s on 60 vCPUs (AMD EPYC).", "r²SCAN+rVV10 relaxation of a slab in our DFT code (90 atoms): 77 s on 16 vCPUs (Intel Xeon).", "r²SCAN+rVV10 single point of a slab in our DFT code (90 atoms): 305 s on 16 vCPUs (Intel Xeon).", "r²SCAN+rVV10 single point of a slab in our DFT code (60 atoms): 402 s on 16 vCPUs (Intel Xeon)."]}